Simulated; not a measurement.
{"formula": "Na4AgAt5", "space_group": "R-3m", "property": "band gap", "method": {"name": "HSE06, without phonons or spin–orbit coupling, but for the values that name the coupling", "program": "dft", "known_error": "We have no test against measurement on compounds of Po or At, and in our tests on 56 of Tl, Pb or Bi, HSE06 without spin–orbit coupling missed the measured gap by 0.5 eV on average, and was usually too wide."}, "notes": ["The change that spin–orbit coupling makes to the gap is from HSE06 made self-consistent with it.", "In our tests on 16 gaps under 4 eV, HSE06 with the coupling was 0.2 eV narrower than measured on average, and it can be 1 eV narrower in an ionic crystal.", "Coordinates of k are in the reciprocal axes of the conventional cell.", "The remaining notes are on the crystal's structure and ground state.", "Nearly all the compounds of At from which the hull is built are copies of like elements' compounds, so a missing competing phase is likelier than usual.", "Spin–orbit coupling, left out unless a result names it, is strong in At. In our r²SCAN tests it raised four astatides' formation energies by 0.2 eV per At atom, lowered KAtF₄'s by as much, and narrowed the astatides' gaps by up to 0.9 eV."], "structure": {"cell": {"a": 4.601, "c": 56.437}, "sites": [["Na", "6c", 0, 0, 0.2007], ["Na", "6c", 0, 0, 0.3979], ["Ag", "3a", 0, 0, 0], ["At", "3b", 0, 0, 0.5], ["At", "6c", 0, 0, 0.0985], ["At", "6c", 0, 0, 0.3033]], "relaxed_in": "r²SCAN+rVV10", "starting_structure": "a guess, made by putting other elements into another crystal's structure, with its cell estimated from like compounds, by learned potentials and a fit to DFT's volumes"}, "values": {"band_gap_eV": 2.58, "gap_type": "direct", "valence_top_at": "Γ", "conduction_bottom_at": "Γ", "least_direct_gap_eV": 2.58, "band_gap_with_spin_orbit_eV": 1.69, "least_direct_gap_with_spin_orbit_eV": 1.69}, "ground_state": {"method": "r²SCAN+rVV10", "program": "dft", "energy_above_hull_meV_per_atom": 17, "band_gap_eV": 2.2, "band_gap_with_spin_orbit_eV": 1.47, "magnetic_order": "none"}, "notes_on_the_results": {"notes": ["The valence bands are as high at the zone-boundary point k = (0, 0, 1.5), to within 0.01 eV."]}, "run_times": {"this_property": ["HSE06 single point with band energies, 2 runs (10 atoms): 30 s (16 k-points, bands at 1 k-point) and 59 s (25 k-points, bands at 3 k-points) on 16 vCPUs (Intel Xeon).", "HSE06+SOC single point with band energies (10 atoms, 16 k-points, bands at 1 k-point): 1.8 min on 32 vCPUs (Intel Xeon).", "Together these used 82 vCPU-minutes."]}}